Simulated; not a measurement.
{"formula": "Sc2MnPd5", "space_group": "Pbam", "property": "magnetic ground state among collinear orders", "method": {"name": "r²SCAN", "program": "dft", "known_error": "On metals of V to Ni other than oxides and halides in our tests, it told rightly whether a magnet has a net moment or is an antiferromagnet in 82 of 96, made strong magnets' net moments 14% too large on average, and gave moments to 13 of 22 that have no magnetic order. Its competing phases and elements may have used any of our builds. Put on one zero, their energies agreed within 0.13 meV per atom in nine of ten, but about one magnetic run in fifty ended in another state."}, "notes": ["The moments are spins alone, and a site's is that within a sphere whose radius is about 0.4 of its atom's shortest bond.", "A label such as Pd1 counts that element's sites, in the structure's order.", "Moments that are too large can reverse the polarisation's sign, as they do in iron.", "In our tests r²SCAN made most magnetic metals' net moments too large, a few by over half. A weak moment can be several times too large, and even a large one may not be real."], "caution": "Some of these results are doubtful; see the notes after them.", "values": {"magnetic_order": "ferromagnetic", "kind_of_order_is_decided_in_this_method": true, "net_moment_μB_per_formula_unit": 4.62, "magnetisation_T": 0.42, "site_moments_μB": {"Mn": 4.12, "Pd1": 0.07, "Pd2": 0.09, "Pd3": 0.07}, "spin_polarisation_at_fermi_level_percent": -76, "list_of_orders": [{"order": "spins opposed in none of the Mn–Mn pairs at 4.11 Å, all at 5.57 Å and half at 6.20 Å", "energy_meV_per_magnetic_atom": -0.5}, {"order": "parallel spins", "energy_meV_per_magnetic_atom": 0}, {"order": "spins opposed in none of the Mn–Mn pairs at 4.11 Å, none at 5.57 Å and all at 6.20 Å", "energy_meV_per_magnetic_atom": 6.7}, {"order": "spins opposed in none of the Mn–Mn pairs at 4.11 Å, none at 5.57 Å and half at 6.20 Å", "energy_meV_per_magnetic_atom": 9.4}, {"order": "spins opposed in all of the Mn–Mn pairs at 4.11 Å, all at 5.57 Å and half at 6.20 Å", "energy_meV_per_magnetic_atom": 21}]}, "structure": {"cell": {"a": 5.576, "b": 11.088, "c": 4.108}, "sites": [["Sc", "4g", 0.197, 0.3612, 0], ["Mn", "2b", 0, 0, 0.5], ["Pd", "2d", 0, 0.5, 0.5], ["Pd", "4g", 0.207, 0.1124, 0], ["Pd", "4h", 0.0515, 0.7544, 0.5]], "relaxed_in": "r²SCAN", "starting_structure": "a guess, made by putting other elements into another crystal's structure, and relaxing or resizing it with learned potentials"}, "ground_state": {"method": "r²SCAN", "program": "dft", "energy_above_hull_meV_per_atom": 0}, "notes_on_the_results": {"notes": ["By their coarse meshes of k-points, the list's energies can be several meV off.", "The polarisation is averaged over about 0.1 eV, and is negative since it favours the minority spin.", "This is the lowest state found from nine collinear starts. The list's distances and energies, per Mn, are from rougher runs with fewer k-points, on the structure relaxed from parallel spins. With the full k-points, and relaxed only where that promised a gain, the best other state of short period (spins opposed in none of the pairs at 4.11 Å, none at 5.57 Å and all at 6.20 Å) lies 9.0 meV per Mn higher. An order that turns over less often, as with two layers up and two down, or unevenly, as with one spin in four, lies closer to parallel spins, at +5.6 meV per Mn with the full k-points, but isn't counted as the best other state. The list leaves out further states, from +15.9 up."]}}